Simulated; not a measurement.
{"series": "Cu clusters on monolayer MoTe₂", "what_changes": "the number of atoms", "about": "These values are gathered from the members' own records, and the series may have further members that aren't given here. A pair of members is compared in the methods that have both. The methods disagree on it if two put it in opposite orders, each by more than any stated margin, and it's otherwise too close to tell if one is within that margin. Signs are counted likewise. A percentage is null where the mean size is within the margin. Agreement between methods doesn't show that they're right.", "quantities": [{"quantity": "heaped less flat, for the whole cluster (positive if flat is lower), in eV", "methods_and_checks": ["Slab DFT in our DFT code, on the lowest flat and heaped clusters that a search with learned potentials and DFT found. Each semilocal method relaxed those, and any hybrid's or VASP's values are single points. A positive binding is a gain. One that breaks or much stretches a bond of the slab counts as reacted, and is used only where no other was found, or where most clusters react. A cluster is heaped if an atom sits on top of others, or stands over 1.2 Å above one and clearly further from the slab, so an upright one counts. Any other is called flat, and can be tilted, puckered or even three-dimensional. Either may be a saddle. This method missed our own marks against measurements. In r²SCAN+rVV10, dimers' binding on metals had a median error of 47% (0.09 eV; always guessing the measured median gives 34%), too strong in 6 of 14, with the right sign in 10 of 11 changes over 0.1 eV. Lone atoms' binding, nearly all on metals, had a median error of 26% (0.53 eV; always guessing the measured median gives 15%), too strong in 21 of 26, with the right sign in 48 of 62 changes over 0.1 eV. Whether the flat cluster of six is the lower gave the observed wetting in 50 of 59 pairs, and wrongly said 'wets' in 9 and 'does not wet' in 0, while guessing that metals alone are wetted gets 50. No nitride, silica or passivated face was among these. The search can miss a form's lowest cluster, and the slab, its mesh or a sheet's cell can be too small. A search of twice the effort from another seed, on 25 random pairs whose surface mostly stays intact, ended over 0.1 eV lower for 8 of 129 structures and as much higher for 1 (by at most 1.2 eV, or 11% of that one's binding against free atoms). It found 6 forms that the first hadn't, and missed 3. With a denser mesh (and a metal one layer thicker) or a wider sheet, the binding per atom of 12 clusters of four against free atoms moved by at most 0.09 eV (2%). Heaped less flat moved by at most 0.11 eV (10% of its mean size), but for one case whose new search missed the lowest heap, by 2.0 eV."], "members": [{"member": "2 atoms", "r²SCAN+rVV10": 0.09, "PBEsol": 0.14, "rev-vdW-DF2": -0.03, "HSE06+D3(BJ)": 0.11}, {"member": "3 atoms", "r²SCAN+rVV10": -0.23, "PBEsol": -0.4, "rev-vdW-DF2": -0.28}, {"member": "4 atoms", "r²SCAN+rVV10": 0.03, "PBEsol": -0.1, "rev-vdW-DF2": 0.04, "HSE06+D3(BJ)": 0.05}, {"member": "5 atoms", "note": "Its own record lists doubts.", "r²SCAN+rVV10": 0.11, "PBEsol": -0.01, "rev-vdW-DF2": 0.16}, {"member": "6 atoms", "note": "Its own record lists doubts.", "r²SCAN+rVV10": -0.13, "PBEsol": -0.2, "rev-vdW-DF2": -0.1, "HSE06+D3(BJ)": -0.11}], "agreement": {"margin": 0.05, "all methods": {"on_each_member's_sign": {"agree": 2, "disagree": 0, "too_close_to_tell": 3}, "on_each_pair's_order": {"agree": 8, "disagree": 2}}, "PBEsol against r²SCAN+rVV10": {"on_each_member's_sign": {"agree": 3, "disagree": 0, "too_close_to_tell": 2}, "on_each_pair's_order": {"agree": 9, "disagree": 0, "too_close_to_tell": 1}, "mean_difference": -0.088, "mean_absolute_difference_as_percent_of_the_mean_size": 91.5, "mean_absolute_difference_in_changes_between_members_as_percent_of_their_mean_size": 55.6}, "rev-vdW-DF2 against r²SCAN+rVV10": {"on_each_member's_sign": {"agree": 3, "disagree": 0, "too_close_to_tell": 2}, "on_each_pair's_order": {"agree": 8, "disagree": 1, "too_close_to_tell": 1}, "mean_difference": -0.016, "mean_absolute_difference_as_percent_of_the_mean_size": 44.1, "mean_absolute_difference_in_changes_between_members_as_percent_of_their_mean_size": 46.7}, "HSE06+D3(BJ) against r²SCAN+rVV10": {"on_each_member's_sign": {"agree": 2, "disagree": 0, "too_close_to_tell": 1}, "on_each_pair's_order": {"agree": 3, "disagree": 0}, "mean_difference": 0.02, "mean_absolute_difference_as_percent_of_the_mean_size": 24.0, "mean_absolute_difference_in_changes_between_members_as_percent_of_their_mean_size": 0.0}}}, {"quantity": "binding of the last atom, against a lone adatom, in eV", "methods_and_checks": ["Slab DFT in our DFT code, on the lowest flat and heaped clusters that a search with learned potentials and DFT found. Each semilocal method relaxed those, and any hybrid's or VASP's values are single points. A positive binding is a gain. One that breaks or much stretches a bond of the slab counts as reacted, and is used only where no other was found, or where most clusters react. A cluster is heaped if an atom sits on top of others, or stands over 1.2 Å above one and clearly further from the slab, so an upright one counts. Any other is called flat, and can be tilted, puckered or even three-dimensional. Either may be a saddle. This method missed our own marks against measurements. In r²SCAN+rVV10, dimers' binding on metals had a median error of 47% (0.09 eV; always guessing the measured median gives 34%), too strong in 6 of 14, with the right sign in 10 of 11 changes over 0.1 eV. Lone atoms' binding, nearly all on metals, had a median error of 26% (0.53 eV; always guessing the measured median gives 15%), too strong in 21 of 26, with the right sign in 48 of 62 changes over 0.1 eV. Whether the flat cluster of six is the lower gave the observed wetting in 50 of 59 pairs, and wrongly said 'wets' in 9 and 'does not wet' in 0, while guessing that metals alone are wetted gets 50. No nitride, silica or passivated face was among these. The search can miss a form's lowest cluster, and the slab, its mesh or a sheet's cell can be too small. A search of twice the effort from another seed, on 25 random pairs whose surface mostly stays intact, ended over 0.1 eV lower for 8 of 129 structures and as much higher for 1 (by at most 1.2 eV, or 11% of that one's binding against free atoms). It found 6 forms that the first hadn't, and missed 3. With a denser mesh (and a metal one layer thicker) or a wider sheet, the binding per atom of 12 clusters of four against free atoms moved by at most 0.09 eV (2%). Heaped less flat moved by at most 0.11 eV (10% of its mean size), but for one case whose new search missed the lowest heap, by 2.0 eV."], "members": [{"member": "2 atoms", "r²SCAN+rVV10": 0.54, "PBEsol": 0.7, "rev-vdW-DF2": 0.81, "HSE06+D3(BJ)": 0.32}, {"member": "3 atoms", "r²SCAN+rVV10": 0.91, "PBEsol": 0.87, "rev-vdW-DF2": 0.94}, {"member": "4 atoms", "r²SCAN+rVV10": 1.0, "PBEsol": 1.07, "rev-vdW-DF2": 1.1}, {"member": "5 atoms", "note": "Its own record lists doubts.", "r²SCAN+rVV10": 1.19, "PBEsol": 1.17, "rev-vdW-DF2": 1.23}, {"member": "6 atoms", "note": "Its own record lists doubts.", "r²SCAN+rVV10": 1.74, "PBEsol": 1.87, "rev-vdW-DF2": 1.73}], "agreement": {"margin": 0.05, "all methods": {"on_each_member's_sign": {"agree": 5, "disagree": 0}, "on_each_pair's_order": {"agree": 10, "disagree": 0}}, "PBEsol against r²SCAN+rVV10": {"on_each_member's_sign": {"agree": 5, "disagree": 0}, "on_each_pair's_order": {"agree": 10, "disagree": 0}, "mean_difference": 0.06, "mean_absolute_difference_as_percent_of_the_mean_size": 7.8, "mean_absolute_difference_in_changes_between_members_as_percent_of_their_mean_size": 20.5}, "rev-vdW-DF2 against r²SCAN+rVV10": {"on_each_member's_sign": {"agree": 5, "disagree": 0}, "on_each_pair's_order": {"agree": 10, "disagree": 0}, "mean_difference": 0.086, "mean_absolute_difference_as_percent_of_the_mean_size": 8.4, "mean_absolute_difference_in_changes_between_members_as_percent_of_their_mean_size": 23.5}}}, {"quantity": "energy per atom over the bulk metal, in eV", "methods_and_checks": ["Slab DFT in our DFT code, on the lowest flat and heaped clusters that a search with learned potentials and DFT found. Each semilocal method relaxed those, and any hybrid's or VASP's values are single points. A positive binding is a gain. One that breaks or much stretches a bond of the slab counts as reacted, and is used only where no other was found, or where most clusters react. A cluster is heaped if an atom sits on top of others, or stands over 1.2 Å above one and clearly further from the slab, so an upright one counts. Any other is called flat, and can be tilted, puckered or even three-dimensional. Either may be a saddle. This method missed our own marks against measurements. In r²SCAN+rVV10, dimers' binding on metals had a median error of 47% (0.09 eV; always guessing the measured median gives 34%), too strong in 6 of 14, with the right sign in 10 of 11 changes over 0.1 eV. Lone atoms' binding, nearly all on metals, had a median error of 26% (0.53 eV; always guessing the measured median gives 15%), too strong in 21 of 26, with the right sign in 48 of 62 changes over 0.1 eV. Whether the flat cluster of six is the lower gave the observed wetting in 50 of 59 pairs, and wrongly said 'wets' in 9 and 'does not wet' in 0, while guessing that metals alone are wetted gets 50. No nitride, silica or passivated face was among these. The search can miss a form's lowest cluster, and the slab, its mesh or a sheet's cell can be too small. A search of twice the effort from another seed, on 25 random pairs whose surface mostly stays intact, ended over 0.1 eV lower for 8 of 129 structures and as much higher for 1 (by at most 1.2 eV, or 11% of that one's binding against free atoms). It found 6 forms that the first hadn't, and missed 3. With a denser mesh (and a metal one layer thicker) or a wider sheet, the binding per atom of 12 clusters of four against free atoms moved by at most 0.09 eV (2%). Heaped less flat moved by at most 0.11 eV (10% of its mean size), but for one case whose new search missed the lowest heap, by 2.0 eV."], "members": [{"member": "2 atoms", "r²SCAN+rVV10": 2.11, "PBEsol": 1.98, "rev-vdW-DF2": 1.84}, {"member": "3 atoms", "r²SCAN+rVV10": 1.9, "PBEsol": 1.81, "rev-vdW-DF2": 1.66}, {"member": "4 atoms", "r²SCAN+rVV10": 1.77, "PBEsol": 1.67, "rev-vdW-DF2": 1.53}, {"member": "5 atoms", "note": "Its own record lists doubts.", "r²SCAN+rVV10": 1.65, "PBEsol": 1.57, "rev-vdW-DF2": 1.43}, {"member": "6 atoms", "note": "Its own record lists doubts.", "r²SCAN+rVV10": 1.49, "PBEsol": 1.38, "rev-vdW-DF2": 1.28}], "agreement": {"margin": 0.04, "all methods": {"on_each_member's_sign": {"agree": 5, "disagree": 0}, "on_each_pair's_order": {"agree": 10, "disagree": 0}}, "PBEsol against r²SCAN+rVV10": {"on_each_member's_sign": {"agree": 5, "disagree": 0}, "on_each_pair's_order": {"agree": 10, "disagree": 0}, "mean_difference": -0.102, "mean_absolute_difference_as_percent_of_the_mean_size": 5.7, "mean_absolute_difference_in_changes_between_members_as_percent_of_their_mean_size": 8.1}, "rev-vdW-DF2 against r²SCAN+rVV10": {"on_each_member's_sign": {"agree": 5, "disagree": 0}, "on_each_pair's_order": {"agree": 10, "disagree": 0}, "mean_difference": -0.236, "mean_absolute_difference_as_percent_of_the_mean_size": 13.2, "mean_absolute_difference_in_changes_between_members_as_percent_of_their_mean_size": 9.4}}}]}